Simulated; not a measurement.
{"film": "amorphous In–Zn oxide (In:Zn = 1:3)", "defect": "one H in an oxygen vacancy", "series": "Single H atoms in oxygen vacancies in amorphous In–Zn oxide (In:Zn = 1:3), from site to site", "method": "Plane-wave PAW DFT in our DFT code, at the one k-point (¼, ¼, ¼) and at the film's own fixed lattice. r²SCAN found the structures, with the middle of a smooth cutoff at 330 eV in the searches and then at 540 eV. HSE06, DD-PBE0 and HISS are single points at those structures, at 510 eV. DD-PBE0 has 1/ε∞ = 0.252 of exact exchange, by the film's calculated ε∞, and HISS is a double range-separated hybrid. An even number of electrons was relaxed without spin, and then tested for a lower magnetic state in r²SCAN, but in the hybrids only at saddles with a narrow gap. \"HSE06, relaxed\" is no single point, but has each structure converged again in HSE06. At each charge DFT relaxed starting structures about the site, and for a full shell that stayed there a learned potential proposed more. The lowest form at the site was taken, which needn't be the lowest in the cell. Where hops were searched, it then settled, step by step, into any lower minimum that it reaches with its electrons kept, either over less than 0.2 eV or, if that minimum is no hop away, by a way no higher than its lowest hop. Values are for the settled form unless they say otherwise. Only forms with the H on metal were searched, and a hydroxyl beside trapped electrons may lie lower. Further electrons count as the defect's if a metal within 4.2 Å of the H has a good share of them, so their trap may be a new bond beside it. Some starts at −1 moved metals or an O by 1 to 3 Å to make room for one, and how fast such a form arises is unknown. The learned potential followed up only the first round of those starts, and only where that gave a new or lower form. A hop moves an O or H by over 1.5 Å to another site, or changes what an H is bonded to. It keeps any trapped electrons at every minimum and saddle on its way, and in r²SCAN has a barrier back of at least 0.15 eV. Its barrier is r²SCAN's highest saddle over the start, with no zero-point energy or correction for images. Where it has several, those within 0.1 eV of that one were tested too, and some lower ones, as where its prefactor is large. Its rate adds the waiting time over any of them that lengthens the wait by a quarter or more in some method. An untested one may still be the slowest. A rate is along that one way, and counts no time in any minimum but the start. A hop's end may fall further. A single hop may be undone, so these aren't the activation energies of diffusion. Climbing-image nudged elastic bands (NEBs) ran towards the likeliest neighbouring minima. A saddle was sought at each hump, and any that converged was relaxed down both sides, until saddles, or NEBs with no hump, joined the two ends, or a few rounds had run. The lowest hops found are given, with each sort of end in turn. Rates are from harmonic transition-state theory with quantum modes and no thermal expansion, times Skodje and Truhlar's tunnelling factor for a parabolic barrier. A prefactor is one saddle's rate divided by exp(−barrier/kT), so it includes the zero-point energy, which the barrier leaves out. Every method's rate has r²SCAN's prefactor, in which any other mode within 15 cm⁻¹ of zero counts as 15. The modes are the whole cell's, at the lower cutoff. Structures and charges are r²SCAN's. In, Ga and Zn count as bonded to O within 2.65, 2.35 and 2.5 Å, and to H within 2.45, 2.2 and 2.25. A bond to O is broken or made if it passes that by 0.15 Å on both sides. Coordinates are in Å from the O, the vacant site, the H or the middle of two H.", "film's_making": "The film is modelled by 7 cubic, periodic and stoichiometric cells of 153 atoms, with no surface and no hydrogen of their own. A learned potential cooled each from a melt, at 30 K/ps from 1,900 to 700 K, at no pressure. Most compositions were cooled more slowly, but those like this one then tend to crystallise. 3 more of this film's cells were dropped for beginning to crystallise. r²SCAN relaxed the cells to zero pressure, though a cube keeps a shear stress of about 1 GPa, and aged them: it put a vacancy (neutral, and +2) or a proton at each O, or a hydride beside each metal atom, relaxed, undid that and relaxed again, and kept any form that was over 0.04 eV lower with no O–O or metal–metal bond. A wider search can still find lower ones. A sputtered or ALD film isn't made so, and its structure may differ.", "known_errors": "At 34 sites r²SCAN's search was repeated with twice the effort and another seed. Of their 50 lowest barriers, 37 stayed within 0.05 eV. The rest moved by a median of 24%, and three several-fold, mostly as the defect began in another form. At the full cutoff and with opposite finite differences, 12 hops' r²SCAN prefactors moved by 0.08 of a decade (root mean square; 20%), but the harmonic approximation itself wasn't tested. Converged again in cells eight times as large, in r²SCAN at the lower cutoff, 61 barriers moved by 0.10 eV (root mean square; 12% of their mean), and most where the defect rearranges the film widely. Nine more had saddles whose filled level lay over r²SCAN's conduction edge or within 0.3 eV of it, and at least four of those ionised. Even with their electrons kept at the defect, the nine fell by 25% on average (17% in HSE06 at those structures), and two by over 75%. At the same structures, 31 r²SCAN barriers differed in VASP by 0.05 eV (root mean square; 6%). Against the RPA at the same structures, 36 barriers of defects with H were on average 12% lower in r²SCAN, and 7 to 8% in HSE06 and DD-PBE0, while HISS's scattered by 12%. For 24 of bare vacancies, the root mean square difference was 5% in HSE06 and DD-PBE0, 10% in r²SCAN and 14% in HISS.", "lab_check": "We found no measured barrier or rate that is known to be this defect's, so these values are unchecked. Models of films' anneals and transistors' drift that were built on like calculations have missed their tests against measurements.", "cell": {"atoms": "In18 Zn54 O81", "side_Å": 12.46, "film's_density_g/cm³": 6.03}, "site": "cell 6, site 146 (InZn3), an O that was chosen at random, apart from its cell's others", "charges": [{"charge": "+1", "start": {"vacant_O_site_in_the_perfect_film": {"its_metals_(and_how_many_O_each_has)": "Zn at 1.93 Å (4 O), Zn at 1.96 Å (4 O), In at 2.17 Å (6 O), Zn at 2.19 Å (4 O)", "Bader_charge_e": -1.28, "electron's_potential_energy_over_the_mean_at_O_eV": -0.18}, "hydrogen_is": "H on metal", "hydrogen": [{"nearest_O_Å": 2.703, "its_metals": "Zn at 1.65 Å (3 O), Zn at 1.78 Å (3 O)", "Bader_charge_e": -0.43}]}, "search": "36 relaxations at neighbouring places, 24 NEBs and 31 saddles", "hops": [{"hop": "H moves among the metals", "saddles_on_the_way": 1, "H_moves_Å": [2.08], "film's_change": {"furthest_move": "O by 1.34 Å", "move_over_0.5_Å": "2 O and 2 Zn", "bonds_broken": "1 In–O", "bonds_made": "2 Zn–O"}, "saddle": {"its_unstable_mode_moves_most": "H", "hydrogen": [{"nearest_O_Å": 2.457, "its_metals": "Zn at 1.88 Å (4 O), In at 1.98 Å (5 O)", "Bader_charge_e": -0.47}], "atoms_within_3.5_Å_of_the_moving_H_xyz": "H 0.00 0.00 0.00; Zn 0.17 1.51 -1.10; In 0.02 -1.95 0.34; O -2.00 1.29 -0.62; Zn -1.93 -0.35 -1.70; O 2.08 -1.57 -0.43; Zn 2.67 0.17 0.18; O 2.01 1.82 -0.56; Zn -1.95 1.54 1.31; O -0.96 -2.22 -1.50; O 0.04 -1.99 2.45; Zn 0.18 -0.37 3.35; O -2.25 -2.44 1.00", "imaginary_wavenumber_cm⁻¹": 137}, "end": {"hydrogen_is": "H on metal", "hydrogen": [{"nearest_O_Å": 2.663, "its_metals": "Zn at 1.69 Å (3 O), Zn at 1.82 Å (3 O)", "Bader_charge_e": -0.47}]}, "end_over_the_start_eV": {"r²SCAN": 0.09, "HSE06": 0.07, "DD-PBE0": 0.08, "HISS": 0.17, "HSE06, relaxed": 0.07}, "barrier_eV": {"r²SCAN": 0.55, "HSE06": 0.55, "DD-PBE0": 0.56, "HISS": 0.65, "HSE06, relaxed": 0.55}, "barrier's_range_across_methods": {"eV": 0.1, "percent_of_their_mean": 17}, "zero-point_change_eV": -0.07, "rates": {"100 °C": {"prefactor_THz": 130.0, "log10_of_the_rate_per_second": {"r²SCAN": 6.6, "HSE06": 6.7, "DD-PBE0": 6.6, "HISS": 5.3, "HSE06, relaxed": 6.7}, "range_in_decades": 1.3, "H's_rate_over_D's": 1.3}, "250 °C": {"prefactor_THz": 94.0, "log10_of_the_rate_per_second": {"r²SCAN": 8.6, "HSE06": 8.7, "DD-PBE0": 8.6, "HISS": 7.7, "HSE06, relaxed": 8.7}, "range_in_decades": 1.0, "H's_rate_over_D's": 1.2}, "400 °C": {"prefactor_THz": 82.0, "log10_of_the_rate_per_second": {"r²SCAN": 9.8, "HSE06": 9.8, "DD-PBE0": 9.7, "HISS": 9.1, "HSE06, relaxed": 9.8}, "range_in_decades": 0.7, "H's_rate_over_D's": 1.1}}}, {"hop": "from H on metal to a hydroxyl", "saddles_on_the_way": 1, "H_moves_Å": [2.16], "film's_change": {"furthest_move": "Zn by 0.82 Å", "move_over_0.5_Å": "2 Zn, 1 In and 2 O", "bonds_broken": "1 In–O and 2 Zn–O", "bonds_made": "2 In–O and 3 Zn–O"}, "saddle": {"its_unstable_mode_moves_most": "H", "hydrogen": [{"nearest_O_Å": 1.492, "its_metals": "Zn at 1.77 Å (3 O), Zn at 1.90 Å (3 O)", "Bader_charge_e": -0.03}], "atoms_within_3.5_Å_of_the_moving_H_xyz": "H 0.00 0.00 0.00; O -1.16 0.78 0.53; Zn -0.08 -1.22 -1.28; Zn 1.67 0.49 -0.77; Zn -0.80 2.07 -0.86; O -2.00 -0.50 -1.75; O 1.15 2.44 -0.89; Zn -1.00 0.98 2.49; In -3.17 0.40 -0.13; O 0.63 -3.18 -1.01; Zn -2.08 -2.00 1.96; O -0.01 -1.39 -3.20; O 0.10 2.56 2.38", "imaginary_wavenumber_cm⁻¹": 1162}, "end": {"hydrogen_is": "a hydroxyl", "hydrogen": [{"nearest_O_Å": 0.974, "next_O_Å": 2.47, "between_those_O_Å": 2.68, "nearest_O's_metals": "Zn at 2.03 Å (4 O), Zn at 2.05 Å (4 O), In at 2.19 Å (6 O)", "Bader_charge_e": 0.54}], "trapped_electrons": {"of_the_highest_filled_level": "Zn with 2 O has 19% (and gains 0.62 e), Zn with 3 O has 15% (and gains 0.49 e)", "closest_of_those_metals": "Zn–Zn at 2.42 Å, against 2.94 in the perfect film"}}, "end_over_the_start_eV": {"r²SCAN": 0.02, "HSE06": 0.04, "DD-PBE0": 0.04, "HISS": 0.32, "HSE06, relaxed": 0.04}, "barrier_eV": {"r²SCAN": 1.02, "HSE06": 1.17, "DD-PBE0": 1.18, "HISS": 1.52, "HSE06, relaxed": 1.17}, "barrier's_range_across_methods": {"eV": 0.5, "percent_of_their_mean": 41}, "zero-point_change_eV": -0.13, "rates": {"100 °C": {"prefactor_THz": 1300.0, "log10_of_the_rate_per_second": {"r²SCAN": 1.4, "HSE06": -0.7, "DD-PBE0": -0.8, "HISS": -5.4, "HSE06, relaxed": -0.7}, "range_in_decades": 6.7, "H's_rate_over_D's": 3.1}, "250 °C": {"prefactor_THz": 400.0, "log10_of_the_rate_per_second": {"r²SCAN": 4.8, "HSE06": 3.3, "DD-PBE0": 3.2, "HISS": 0.0, "HSE06, relaxed": 3.4}, "range_in_decades": 4.8, "H's_rate_over_D's": 2.0}, "400 °C": {"prefactor_THz": 260.0, "log10_of_the_rate_per_second": {"r²SCAN": 6.8, "HSE06": 5.7, "DD-PBE0": 5.6, "HISS": 3.1, "HSE06, relaxed": 5.7}, "range_in_decades": 3.7, "H's_rate_over_D's": 1.7}}}, {"hop": "from H on metal to a hydroxyl", "saddles_on_the_way": 1, "H_moves_Å": [2.46], "film's_change": {"furthest_move": "In by 0.33 Å"}, "saddle": {"its_unstable_mode_moves_most": "H", "hydrogen": [{"nearest_O_Å": 1.428, "next_O_Å": 2.44, "between_those_O_Å": 2.96, "nearest_O's_metals": "Zn at 2.03 Å (4 O), Zn at 2.05 Å (4 O), In at 2.07 Å (5 O)", "its_metals": "Zn at 1.83 Å (3 O), Zn at 2.18 Å (3 O), In at 2.39 Å (5 O)", "Bader_charge_e": 0.02}], "atoms_within_3.5_Å_of_the_moving_H_xyz": "H 0.00 0.00 0.00; O -0.15 -1.42 -0.11; Zn -1.46 1.07 -0.25; Zn 0.82 2.02 0.03; In 0.59 -1.42 1.83; O -1.02 0.55 -2.15; O 2.55 -0.81 1.03; Zn 0.80 0.49 -2.74; Zn -1.88 -2.23 0.56; Zn 0.61 -2.52 -1.66; O 1.79 -1.13 -2.33; Zn 3.01 -0.67 -0.89; O -1.62 -1.60 2.37; O 1.51 2.25 -1.99; Zn -1.96 -1.15 -2.57; O -2.18 2.42 1.09", "imaginary_wavenumber_cm⁻¹": 1426}, "end": {"hydrogen_is": "a hydroxyl", "hydrogen": [{"nearest_O_Å": 0.98, "next_O_Å": 1.93, "between_those_O_Å": 2.9, "nearest_O's_metals": "Zn at 2.05 Å (4 O), Zn at 2.06 Å (4 O), In at 2.18 Å (5 O)", "Bader_charge_e": 0.58}], "trapped_electrons": {"of_the_highest_filled_level": "Zn with 3 O has 15% (and gains 0.46 e), Zn with 3 O has 13% (and gains 0.38 e), In with 5 O has 8% (and gains 0.28 e)", "closest_of_those_metals": "Zn–Zn at 2.50 Å, against 2.94 in the perfect film"}}, "end_over_the_start_eV": {"r²SCAN": 0.1, "HSE06": 0.08, "DD-PBE0": 0.1, "HISS": 0.29, "HSE06, relaxed": 0.08}, "barrier_eV": {"r²SCAN": 1.33, "HSE06": 1.41, "DD-PBE0": 1.42, "HISS": 1.68, "HSE06, relaxed": 1.41}, "barrier's_range_across_methods": {"eV": 0.35, "percent_of_their_mean": 24}, "zero-point_change_eV": -0.08, "rates": {"100 °C": {"prefactor_THz": 550.0, "log10_of_the_rate_per_second": {"r²SCAN": -3.2, "HSE06": -4.3, "DD-PBE0": -4.4, "HISS": -7.9, "HSE06, relaxed": -4.3}, "range_in_decades": 4.8, "H's_rate_over_D's": 6.0}, "250 °C": {"prefactor_THz": 110.0, "log10_of_the_rate_per_second": {"r²SCAN": 1.3, "HSE06": 0.5, "DD-PBE0": 0.4, "HISS": -2.1, "HSE06, relaxed": 0.5}, "range_in_decades": 3.4, "H's_rate_over_D's": 2.4}, "400 °C": {"prefactor_THz": 70.0, "log10_of_the_rate_per_second": {"r²SCAN": 3.9, "HSE06": 3.3, "DD-PBE0": 3.2, "HISS": 1.3, "HSE06, relaxed": 3.3}, "range_in_decades": 2.6, "H's_rate_over_D's": 1.9}}}]}], "note_on_the_runs": "A run of rough relaxations has up to four, with the time of all and the steps of the longest.", "run_times": ["rough r²SCAN relaxations of a search, in our DFT code, 9 runs (153 atoms): 404 to 514 s each on 8 vCPUs (AMD EPYC).", "rough r²SCAN bands, with their saddles and descents, in our DFT code, 24 runs (153 atoms): 155 to 1,654 s each on 8 vCPUs (AMD EPYC).", "r²SCAN saddle search and single point, in our DFT code, 3 runs (153 atoms): 226 to 297 s each on 8 vCPUs (AMD EPYC).", "single points in HSE06, DD-PBE0, HISS, with the search for lower states, in our DFT code, 6 runs (153 atoms): 33 to 55 s each on one H200.", "HSE06 saddle search and single point, in our DFT code, 3 runs (153 atoms): 21 to 25 s each on one H200.", "r²SCAN relaxation and single point, in our DFT code, 3 runs (153 atoms): 176 to 250 s each on 8 vCPUs (AMD EPYC).", "HSE06 relaxation and single point, in our DFT code, 3 runs (153 atoms): 18 to 19 s each on one H200.", "the whole cell's rough r²SCAN force constants, by finite differences, in our DFT code, 4 runs (153 atoms): 137 to 188 s each on one H200."]}